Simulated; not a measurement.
{"series": "Pairs of N on a site of O with a defect on a site of O in orthorhombic Si2N2O, at the charge +1", "what_changes": "the partner", "about": "These values are gathered from the members' own records, and the series may have further members that aren't given here. A pair of members is compared in the methods that have both. The methods disagree on it if two put it in opposite orders, each by more than any stated margin, and it's otherwise too close to tell if one is within that margin. Signs are counted likewise. A percentage is null where the mean size is within the margin. Agreement between methods doesn't show that they're right.", "quantities": [{"quantity": "the relaxation volume with the Fermi level tied to the conduction band's edge, in Å³", "methods_and_checks": ["Plane-wave PAW DFT, from supercells' stresses, with each method on its own lattice. Against measurements, and as a share of their mean size, HSE06 missed the volumes of 12 dopants in Si, Ge, GaAs and diamond by 20% on average, the pressure shifts of 16 levels in Si, Ge, GaAs and InP by 19%, and the traceless dipoles of 6 defects in Si and diamond by 26%, with every clear sign right. Most of those levels' shifts are largely the band's own. No other host was checked, and so no oxide or nitride."], "members": [{"member": "F on a site of O", "HSE06": 11.6, "DD-r²SCAN": 12.0, "r²SCAN": 12.6}, {"member": "N on a site of O", "HSE06": 16.8, "DD-r²SCAN": 18.3, "r²SCAN": 19.6}, {"member": "a vacancy of O", "HSE06": 17.7, "DD-r²SCAN": 18.3, "r²SCAN": 18.7}], "agreement": {"margin": 0.7, "all methods": {"on_each_member's_sign": {"agree": 3, "disagree": 0}, "on_each_pair's_order": {"agree": 2, "disagree": 1}}, "DD-r²SCAN against HSE06": {"on_each_member's_sign": {"agree": 3, "disagree": 0}, "on_each_pair's_order": {"agree": 2, "disagree": 0, "too_close_to_tell": 1}, "mean_difference": 0.833, "mean_absolute_difference_as_percent_of_the_mean_size": 5.4, "mean_absolute_difference_in_changes_between_members_as_percent_of_their_mean_size": 18.0}, "r²SCAN against HSE06": {"on_each_member's_sign": {"agree": 3, "disagree": 0}, "on_each_pair's_order": {"agree": 2, "disagree": 1}, "mean_difference": 1.6, "mean_absolute_difference_as_percent_of_the_mean_size": 10.4, "mean_absolute_difference_in_changes_between_members_as_percent_of_their_mean_size": 29.5}}}]}